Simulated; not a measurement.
{"formula": "AuInF6", "space_group": "P4_12_12", "property": "Bader charges", "method": {"name": "r²SCAN, with Bader's analysis of the density", "program": "our DFT code", "known_error": "In our tests on over 100 crystals, our DFT code's and VASP's mean charges of an element differed by 0.01 e in the median, and by about 0.3 e at most, in perchlorates, where our DFT code's match a calculation with all the electrons."}, "notes": ["Sites are numbered by element in the order of the structure's list, and are given only where an element's atoms differ by 0.05 e or more.", "A Bader charge is not an oxidation state: in a salt it's usually smaller, and in an alloy it also counts how the atoms share the space.", "Our own script averages the atoms' charges, and gives any maximum of the density on a bond between two like atoms of a non-metal or metalloid to those atoms.", "The values leave out spin–orbit coupling.", "The remaining notes are on the crystal's structure and ground state.", "In our tests on compounds of Rh, Ir, Pd, Pt or Au with oxygen or a halogen, the gap in r²SCAN was typically 30 to 50% narrower than HSE06's, which may itself be too wide.", "With spin–orbit coupling a gap in r²SCAN is usually too narrow, so it needn't be nearer the real one than the gap without."], "caution": "The crystal's structure or ground state is in some doubt; see the notes after the results.", "structure": {"cell": {"a": 5.661, "c": 27.334}, "sites": [["Au", "8b", 0.0082, 0.1693, 0.1175], ["In", "8b", 0.1647, 0.6706, 0.4839], ["F", "4a", 0.149, 0.149, 0], ["F", "4a", 0.5783, 0.5783, 0], ["F", "8b", 0.0069, 0.5653, 0.6625], ["F", "8b", 0.0215, 0.1769, 0.8297], ["F", "8b", 0.0346, 0.8935, 0.0763], ["F", "8b", 0.0547, 0.6172, 0.9991], ["F", "8b", 0.1622, 0.3304, 0.3178]], "relaxed_in": "r²SCAN", "starting_structure": "a guess, made by putting other elements into another crystal's structure, and relaxing or resizing it with learned potentials"}, "values": {"mean_charges_e": {"Au": 1.56, "In": 2.27, "F": -0.64}, "charges_of_unlike_sites_e": {"F1": -0.75, "F2": -0.74, "F3": -0.59, "F4": -0.57, "F5": -0.58, "F6": -0.73, "F7": -0.6}, "mean_basin_volumes_Å3": {"Au": 17.6, "In": 10.6, "F": 13.5}}, "ground_state": {"method": "r²SCAN", "program": "our DFT code", "energy_above_hull_meV_per_atom": 0, "magnetic_order": "none"}, "notes_on_the_results": {"notes": ["The remaining notes are on the crystal's structure and ground state.", "The ground state's band edges weren't searched for again with spin–orbit coupling, so its gap with that may be too wide."]}, "run_times": {"this_property": ["Our DFT code, r²SCAN single point with Bader charges (64 atoms, 50 k-points): 69 s on 16 vCPUs (Intel Xeon)."]}}